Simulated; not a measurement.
{"material": "Pm-3m LiTl(110) on R-3c RhF₃(01-12)", "family": "metals on semiconductors and insulators", "design": {"substrate": "RhF3", "film": "LiTl", "fit": 1}, "method": "One abrupt interface between two stoichiometric slabs in vacuum, at 0 K, with the film strained to the substrate. Indices are on the axes of each space group's standard setting. Each crystal was relaxed beforehand in r²SCAN+rVV10 in VASP. The learned potential PET-MAD ranked its faces and endings, and with D3 chose the arrangement, and but for magnetic metals and some other magnets set the film's thinning and inner displacements and each slab's far face, which DFT holds as they are. r²SCAN+rVV10 in our DFT code (PAW, 480 eV, dipole correction) relaxed up to 6 Å on each side of the interface, and the same atoms of each slab alone, for up to three pairs of endings. The values are those of the pair with the highest work of separation less the cost of its two cuts, which is the potential's less what the bare slabs gain in DFT. Band edges are those of the unstrained bulk crystals in HSE06, plus any spin–orbit shift from r²SCAN in VASP, lined up by the atoms' potentials in each slab's middle, and followed to the interface along any field there.", "check_against_measurements": {"summary": "The barriers were compared with published measurements on 249 pairs, whatever face was measured and with a pair's two barriers related by its measured gap, and were 0.45 eV off for electrons and 0.53 for holes (root mean square), with the largest misses on wide gaps. Their differences between two substrates under one metal beat predicting none, though for electrons only narrowly without the gaps of over 5 eV, but those between two metals on one substrate didn't: they were 0.44 eV off against 0.38, though 70% of those measured at 0.2 eV or more had the right sign. The works were compared with those of 62 pairs, mostly from liquid drops on ceramics or glass and then raised by 28% (the median by which the solid metals' calculated surface energies exceed their liquids' measured surface tensions), and were 0.76 J/m² too high on average, most of all on nitrides, SiC and diamond, and their differences were worse than predicting none (1.04 against 0.54 J/m²). The dipole is unchecked. Where two metals' barriers were calculated to differ by 0.65 eV or more, the measured difference was typically a third of that, so a ranking of metals is the calculation's, and may not hold in real contacts. The 25 electron barriers that were calculated at 0.6 eV or less, with 1.5 eV or more for holes, were 0.5 eV too low on average. About a fifth of the library was added after this comparison: most of its magnets, ordered alloys and semimetals, every crystal of over 24 atoms, and those with Pr, Nd or a noble gas. Eleven electron barriers with those metals, seven of them Cr's, were then 0.77 eV off, or 0.43 without Cr on BN, which was 2.2 eV too low. Three more were stopped unfinished.", "properties": {"electron barrier": {"bar": "missed, with an error in a change of substrate of 0.63 eV, against a bar of 0.40 and 1.31 for predicting no change", "least_change_taken_as_resolved": "0.65 eV"}, "hole barrier": {"bar": "missed, with an error in a change of substrate of 0.80 eV, against a bar of 0.40 and 1.71 for predicting no change", "least_change_taken_as_resolved": "0.8 eV"}}, "failed": {"a barrier's change between two metals on one substrate": "an error of 0.44 eV, against a bar of 0.40 and 0.38 for predicting no change", "work of separation": "an error in a change of 1.04 J/m², against a bar of 0.45 and 0.54 for predicting no change"}}, "known_limit": "Against measurements of liquid metals on crystals with a gap, this method's works of separation did worse than predicting no change. They are those of ideal, clean faces, and can be many times the measured ones, above all on diamond, SiC and nitrides. Our DFT code often warns that a k-mesh, which is shifted off Γ, lacks the crystal's symmetry. For 107 bulk crystals with that warning, the HSE06 gaps were within 0.1 eV of VASP's. Its effect on the slabs is untested.", "warnings": ["Nothing tests how far the two crystals would react in time, or whether this interface could be grown. Other faces, endings or oxygen contents can give very different values."], "caution": "Some of these results are doubtful; see the notes after them.", "substrate": {"formula": "RhF3", "space_group": "R-3c", "lattice_lengths_A": [4.837, 4.837, 13.542], "face": "(01-12)", "cells_in_the_ending": 1, "outer_planes_before_relaxing": "F, F₂ at 1.2 Å, Rh₂ at 1.8 Å, F₂ at 2.4 Å (the cut goes through a plane of F₂, and leaves it partly filled, with F)", "on_the_relaxed_bare_face": "each element's outermost atom lies at a depth of 0.0 Å for F and 1.7 Å for Rh", "hse06_gap_eV": 3.2, "r2scan_rvv10_gap_without_spin_orbit_coupling_eV": 1.43, "spin_orbit_coupling_included": true, "bare_ionisation_energy_eV": 9.55, "bare_electron_affinity_eV": 6.35}, "film": {"formula": "LiTl", "space_group": "Pm-3m", "lattice_lengths_A": [3.43, 3.43, 3.43], "face": "(110)", "cells_in_the_ending": 1, "outer_planes_before_relaxing": "LiTl, LiTl at 2.4 Å", "on_the_relaxed_bare_face": "each element's outermost atom lies at a depth of 0.0 Å for Li and 0.1 Å for Tl", "note": "The lattice lengths are the unstrained crystal's, and the bare levels the strained film's.", "bare_work_function_eV": 3.59}, "fit": "3 cells of LiTl(110) on 2 of RhF₃(01-12), with [1-10] along [2-1-10], in 51.4 Å² and 142 atoms; the film is strained by +3.2% and −0.3% in the plane and −1.1% along its normal", "values": {"electron_barrier_eV": 1.37, "hole_barrier_eV": 1.83, "work_of_separation_J_per_m2": 2.64, "shortest_distance_across_A": 1.77, "interface_dipole_eV": -4.13}, "standard_errors": {}, "definitions": {"electron_barrier_eV": "The substrate's conduction edge less the Fermi level.", "hole_barrier_eV": "The Fermi level less the substrate's valence edge.", "work_of_separation_J_per_m2": "The energy to part the interface into two relaxed slabs, with the film still strained.", "shortest_distance_across_A": "The shortest distance between an atom of the substrate and one of the film.", "interface_dipole_eV": "How far joining raises the film's levels against the substrate's, from where a common vacuum level puts them."}, "search": ["the learned potential PET-MAD, with D3's dispersion, relaxed 32 placings, and has a work of separation of 2.67 J/m² for this one", "RhF₃ ends, before relaxing and in one cell of its face, in F, F₂ at 1.2 Å, Rh₂ at 1.8 Å, F₂ at 2.4 Å (the cut goes through a plane of F₂, and leaves it partly filled, with F)", "LiTl ends, before relaxing and in one cell of its face, in LiTl, LiTl at 2.4 Å"], "other_endings": [], "bonding": "shortest distance across 1.77 Å (Li–F, the film's atom first); contacts within 1.17 times their covalent radii and 0.7 Å of both atoms' shortest: Li–F 15.6 per nm² at 1.77–2.02 Å, Li–Rh 1.9 per nm² at 2.51 Å, Tl–Rh 3.9 per nm² at 2.76–2.82 Å", "structure": {"cell_A": [[4.837, 0.0, 0.0], [0.0, 10.616, 0.0], [0.0, 0.0, 50.4]], "symbols": "F F F Rh Rh F F F F F F Rh Rh F F F F F F Rh Rh F F F F F F Rh Rh F F F F F F Rh Rh F F F F F F Rh Rh F F F F F F Rh Rh F F F F F F Rh Rh F F F F F F Rh Rh F F F F F F Rh Rh F F F F F F Rh Rh F F F F F F Rh Rh F F F F F F Rh Rh F F F F F F Rh Rh F F F Li Tl Li Tl Li Tl Li Tl Li Tl Li Tl Li Tl Li Tl Li Tl Li Tl Li Tl Li Tl Li Tl Li Tl Li Tl", "substrate_atoms": 112, "positions_from_the_learned_potential_A": [[3.96, 2.93, 7.36], [1.49, 3.68, 8.4], [0.72, 1.02, 8.39], [4.74, 2.7, 9.05], [2.31, 0.04, 9.06], [3.14, 1.74, 9.68], [3.96, 4.41, 9.66], [1.56, 5.14, 10.86], [0.8, 2.49, 10.86], [4.04, 0.55, 12.03], [3.22, 3.2, 12.03], [2.42, 4.91, 12.64], [0.0, 2.25, 12.64], [0.79, 3.96, 13.26], [1.63, 1.3, 13.26], [4.0, 2.03, 14.42], [3.25, 4.68, 14.42], [1.63, 2.75, 15.59], [0.79, 0.09, 15.59], [0.0, 1.8, 16.2], [2.42, 4.45, 16.2], [3.21, 0.85, 16.82], [4.05, 3.51, 16.82], [1.58, 4.23, 17.98], [0.84, 1.58, 17.98], [4.05, 4.95, 19.15], [3.21, 2.3, 19.15], [2.42, 4.0, 19.77], [0.0, 1.35, 19.77], [0.79, 3.06, 20.38], [1.63, 0.4, 20.38], [4.0, 1.13, 21.55], [3.25, 3.78, 21.55], [1.63, 1.85, 22.71], [0.79, 4.5, 22.71], [0.0, 0.9, 23.33], [2.42, 3.55, 23.33], [3.21, 5.26, 23.94], [4.05, 2.61, 23.94], [1.58, 3.33, 25.11], [0.84, 0.68, 25.11], [4.05, 4.05, 26.27], [3.21, 1.4, 26.27], [2.43, 3.1, 26.89], [0.0, 0.44, 26.9], [0.83, 2.13, 27.54], [1.61, 4.79, 27.54], [4.05, 0.2, 28.72], [3.19, 2.89, 28.66], [1.65, 0.74, 29.92], [0.65, 3.41, 30.02], [0.01, 10.48, 30.5], [2.32, 2.46, 30.64], [3.18, 4.2, 31.23], [4.04, 1.56, 31.25], [0.47, 4.84, 32.36], [3.96, 8.24, 7.36], [1.49, 8.99, 8.4], [0.72, 6.33, 8.39], [4.74, 8.01, 9.05], [2.31, 5.35, 9.06], [3.14, 7.05, 9.68], [3.96, 9.72, 9.66], [1.56, 10.45, 10.86], [0.8, 7.79, 10.86], [4.04, 5.86, 12.03], [3.22, 8.51, 12.03], [2.42, 10.22, 12.64], [0.0, 7.56, 12.64], [0.79, 9.27, 13.26], [1.63, 6.61, 13.26], [4.0, 7.33, 14.42], [3.25, 9.99, 14.42], [1.63, 8.05, 15.59], [0.79, 5.4, 15.59], [0.0, 7.11, 16.2], [2.42, 9.76, 16.2], [3.21, 6.16, 16.82], [4.05, 8.82, 16.82], [1.58, 9.54, 17.98], [0.84, 6.88, 17.98], [4.05, 10.26, 19.15], [3.21, 7.6, 19.15], [2.42, 9.31, 19.77], [0.0, 6.66, 19.77], [0.79, 8.37, 20.38], [1.63, 5.71, 20.38], [4.0, 6.43, 21.55], [3.25, 9.09, 21.55], [1.63, 7.15, 22.71], [0.79, 9.81, 22.71], [0.0, 6.21, 23.33], [2.42, 8.86, 23.33], [3.21, 10.57, 23.94], [4.05, 7.92, 23.94], [1.58, 8.64, 25.11], [0.84, 5.98, 25.11], [4.05, 9.36, 26.27], [3.21, 6.7, 26.27], [2.43, 8.4, 26.9], [0.0, 5.76, 26.88], [0.81, 7.44, 27.53], [1.61, 10.09, 27.53], [4.01, 5.57, 28.68], [3.17, 8.18, 28.68], [1.61, 6.16, 30.0], [0.71, 8.74, 29.97], [4.78, 5.24, 30.45], [2.33, 7.88, 30.7], [3.2, 9.61, 31.32], [4.03, 6.93, 31.29], [0.68, 10.19, 32.38], [4.58, 6.4, 43.04], [2.16, 8.17, 42.93], [2.18, 6.4, 40.51], [4.6, 8.17, 40.69], [4.6, 6.4, 38.24], [2.18, 8.17, 38.24], [2.03, 6.65, 36.0], [4.4, 8.24, 35.57], [4.39, 6.28, 32.99], [1.85, 7.8, 33.39], [4.58, 9.94, 43.04], [2.16, 1.09, 42.93], [2.18, 9.94, 40.51], [4.6, 1.09, 40.69], [4.6, 9.94, 38.24], [2.18, 1.1, 38.24], [2.02, 10.0, 35.7], [4.46, 1.14, 35.56], [3.91, 9.85, 33.03], [2.05, 1.65, 33.35], [4.58, 2.86, 43.04], [2.16, 4.63, 42.93], [2.18, 2.86, 40.51], [4.6, 4.63, 40.69], [4.6, 2.87, 38.24], [2.18, 4.64, 38.24], [2.09, 2.69, 36.05], [4.68, 4.59, 35.97], [4.83, 3.1, 31.82], [2.33, 4.67, 34.07]], "relaxed_positions_A": [[3.96, 2.93, 7.36], [1.49, 3.68, 8.4], [0.72, 1.02, 8.39], [4.74, 2.7, 9.05], [2.31, 0.04, 9.06], [3.14, 1.74, 9.68], [3.96, 4.41, 9.66], [1.56, 5.14, 10.86], [0.8, 2.49, 10.86], [4.04, 0.55, 12.03], [3.22, 3.2, 12.03], [2.42, 4.91, 12.64], [0.0, 2.25, 12.64], [0.79, 3.96, 13.26], [1.63, 1.3, 13.26], [4.0, 2.03, 14.42], [3.25, 4.68, 14.42], [1.63, 2.75, 15.59], [0.79, 0.09, 15.59], [0.0, 1.8, 16.2], [2.42, 4.45, 16.2], [3.21, 0.85, 16.82], [4.05, 3.51, 16.82], [1.58, 4.23, 17.98], [0.84, 1.58, 17.98], [4.05, 4.95, 19.15], [3.21, 2.3, 19.15], [2.42, 4.0, 19.77], [0.0, 1.35, 19.77], [0.79, 3.06, 20.38], [1.63, 0.4, 20.38], [4.0, 1.13, 21.55], [3.25, 3.78, 21.55], [1.63, 1.85, 22.71], [0.79, 4.5, 22.71], [0.0, 0.9, 23.33], [2.42, 3.55, 23.33], [3.21, 5.26, 23.94], [4.05, 2.61, 23.94], [1.58, 3.33, 25.11], [0.84, 0.68, 25.11], [4.05, 4.05, 26.27], [3.21, 1.4, 26.27], [2.43, 3.1, 26.89], [0.0, 0.44, 26.89], [0.81, 2.14, 27.53], [1.6, 4.79, 27.54], [4.02, 0.2, 28.69], [3.2, 2.9, 28.66], [1.63, 0.74, 29.87], [0.64, 3.41, 29.98], [0.0, 10.47, 30.45], [2.29, 2.45, 30.62], [3.15, 4.19, 31.21], [4.02, 1.54, 31.22], [0.47, 4.84, 32.3], [3.96, 8.24, 7.36], [1.49, 8.99, 8.4], [0.72, 6.33, 8.39], [4.74, 8.01, 9.05], [2.31, 5.35, 9.06], [3.14, 7.05, 9.68], [3.96, 9.72, 9.66], [1.56, 10.45, 10.86], [0.8, 7.79, 10.86], [4.04, 5.86, 12.03], [3.22, 8.51, 12.03], [2.42, 10.22, 12.64], [0.0, 7.56, 12.64], [0.79, 9.27, 13.26], [1.63, 6.61, 13.26], [4.0, 7.33, 14.42], [3.25, 9.99, 14.42], [1.63, 8.05, 15.59], [0.79, 5.4, 15.59], [0.0, 7.11, 16.2], [2.42, 9.76, 16.2], [3.21, 6.16, 16.82], [4.05, 8.82, 16.82], [1.58, 9.54, 17.98], [0.84, 6.88, 17.98], [4.05, 10.26, 19.15], [3.21, 7.6, 19.15], [2.42, 9.31, 19.77], [0.0, 6.66, 19.77], [0.79, 8.37, 20.38], [1.63, 5.71, 20.38], [4.0, 6.43, 21.55], [3.25, 9.09, 21.55], [1.63, 7.15, 22.71], [0.79, 9.81, 22.71], [0.0, 6.21, 23.33], [2.42, 8.86, 23.33], [3.21, 10.57, 23.94], [4.05, 7.92, 23.94], [1.58, 8.64, 25.11], [0.84, 5.98, 25.11], [4.05, 9.36, 26.27], [3.21, 6.7, 26.27], [2.43, 8.41, 26.9], [-0.0, 5.76, 26.88], [0.81, 7.45, 27.52], [1.61, 10.1, 27.52], [3.97, 5.57, 28.64], [3.18, 8.19, 28.68], [1.6, 6.17, 29.98], [0.72, 8.75, 29.92], [4.75, 5.24, 30.41], [2.32, 7.88, 30.69], [3.2, 9.62, 31.29], [4.02, 6.93, 31.26], [0.7, 10.2, 32.32], [4.59, 6.42, 43.07], [2.17, 8.19, 42.95], [2.19, 6.43, 40.54], [4.61, 8.19, 40.72], [4.61, 6.43, 38.27], [2.19, 8.2, 38.27], [2.07, 6.65, 36.04], [4.45, 8.27, 35.6], [4.4, 6.29, 32.95], [1.87, 7.81, 33.41], [4.59, 9.96, 43.07], [2.17, 1.11, 42.95], [2.19, 9.96, 40.54], [4.61, 1.12, 40.72], [4.61, 9.97, 38.27], [2.19, 1.12, 38.27], [2.07, 10.02, 35.7], [4.52, 1.12, 35.62], [3.92, 9.89, 32.99], [1.99, 1.73, 33.32], [4.59, 2.89, 43.07], [2.17, 4.65, 42.95], [2.19, 2.89, 40.54], [4.61, 4.65, 40.72], [4.61, 2.89, 38.27], [2.19, 4.66, 38.27], [2.15, 2.73, 36.05], [4.67, 4.58, 35.97], [4.77, 3.12, 31.75], [2.29, 4.72, 34.06]], "largest_force_eV_per_A": 0.018}, "notes_on_the_results": {"warnings": ["Alone, the slab of RhF₃ has states deep in its gap, as a face that isn't fully reconstructed does. Its bare levels, the dipole and the work may therefore be far from a real surface's, and so may the line-up where the crystals hardly bond.", "The joined cell has rearranged, moving an atom of Li in LiTl by 1.7 Å, and another search could end elsewhere."]}, "run_times": ["structure search with the learned potential PET-MAD and D3 (142 atoms): 467 s on 16 vCPUs (AMD EPYC).", "r²SCAN+rVV10 potentials and edges of a bulk crystal in our DFT code (8 atoms): 4 s on 16 vCPUs (AMD EPYC).", "HSE06 band edges of a bulk crystal in our DFT code (8 atoms): 6 s on 16 vCPUs (AMD EPYC).", "r²SCAN+rVV10 relaxation of a slab in our DFT code, 3 runs (30 to 142 atoms): 51 to 812 s each on 16 vCPUs (AMD EPYC, Intel Xeon).", "r²SCAN+rVV10 single point of a slab in our DFT code (142 atoms): 312 s on 60 vCPUs (Intel Xeon).", "r²SCAN+rVV10 single point of a slab in our DFT code, 2 runs (30 to 112 atoms): 26 to 311 s each on 16 vCPUs (AMD EPYC, Intel Xeon)."]}